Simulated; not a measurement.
{"series": "Ordered monolayers: R = octyl; bare tetragonal SrTiO₃(001), SrO-ended; 2.20 molecules per nm²", "what_changes": "the head", "about": "These values are gathered from the members' own records, and the series may have further members that aren't given here. A pair of members is compared in the methods that have both. The methods disagree on it if two put it in opposite orders, each by more than any stated margin, and it's otherwise too close to tell if one is within that margin. Signs are counted likewise. A percentage is null where the mean size is within the margin. Agreement between methods doesn't show that they're right.", "quantities": [{"quantity": "the energy of the equation, per molecule, in eV", "methods_and_checks": ["Plane-wave PAW DFT in VASP 6.6.1, at 0 K with no vibrations. rev-vdW-DF2 relaxed the structures, and r²SCAN+rVV10, optB88-vdW and BEEF-vdW are single points on those. This slab is thin: with four more planes, one layer's change of work function grew by 0.29 eV (12%), and the energy moved by at most 0.05 eV (4%). These calculations missed our marks against measured monolayers, as their changes of work function are off by 69 to 87%, mostly too negative, and their energies are unchecked. A second, harder search of 55 random layers found a packing over 0.1 eV lower for 3 of them, by up to 0.3 eV (16%). It moved their changes of work function, which depend strongly on the packing, by about 0.14 eV (12%) on average, and by up to 1.6 eV."], "members": [{"member": "R–PO(OH)₂ → RPO₃H* + H*", "note": "Protons moved as it relaxed. In each cell the molecules have given 4 to the face, where by the equation they give 2. The values are of the relaxed structure. One of the face's Sr has moved by 1.2 Å under the layer, and the values include that change of the face.", "rev-vdW-DF2": -3.91, "r²SCAN+rVV10": -4.23, "optB88-vdW": -4.36, "BEEF-vdW": -3.58}, {"member": "R–SO₃H → RSO₃* + H*", "rev-vdW-DF2": -3.46, "r²SCAN+rVV10": -3.71, "optB88-vdW": -3.88, "BEEF-vdW": -3.35}], "agreement": {"margin": 0.1, "all methods": {"on_each_member's_sign": {"agree": 2, "disagree": 0}, "on_each_pair's_order": {"agree": 1, "disagree": 0}}, "r²SCAN+rVV10 against rev-vdW-DF2": {"on_each_member's_sign": {"agree": 2, "disagree": 0}, "on_each_pair's_order": {"agree": 1, "disagree": 0}, "mean_difference": -0.285, "mean_absolute_difference_as_percent_of_the_mean_size": 7.7, "mean_absolute_difference_in_changes_between_members_as_percent_of_their_mean_size": 15.6}, "optB88-vdW against rev-vdW-DF2": {"on_each_member's_sign": {"agree": 2, "disagree": 0}, "on_each_pair's_order": {"agree": 1, "disagree": 0}, "mean_difference": -0.435, "mean_absolute_difference_as_percent_of_the_mean_size": 11.8, "mean_absolute_difference_in_changes_between_members_as_percent_of_their_mean_size": 6.7}, "BEEF-vdW against rev-vdW-DF2": {"on_each_member's_sign": {"agree": 2, "disagree": 0}, "on_each_pair's_order": {"agree": 1, "disagree": 0}, "mean_difference": 0.22, "mean_absolute_difference_as_percent_of_the_mean_size": 6.0, "mean_absolute_difference_in_changes_between_members_as_percent_of_their_mean_size": 48.9}}}, {"quantity": "the change of work function, in eV", "methods_and_checks": ["Plane-wave PAW DFT in VASP 6.6.1, at 0 K with no vibrations. rev-vdW-DF2 relaxed the structures, and r²SCAN+rVV10, optB88-vdW and BEEF-vdW are single points on those. This slab is thin: with four more planes, one layer's change of work function grew by 0.29 eV (12%), and the energy moved by at most 0.05 eV (4%). These calculations missed our marks against measured monolayers, as their changes of work function are off by 69 to 87%, mostly too negative, and their energies are unchecked. A second, harder search of 55 random layers found a packing over 0.1 eV lower for 3 of them, by up to 0.3 eV (16%). It moved their changes of work function, which depend strongly on the packing, by about 0.14 eV (12%) on average, and by up to 1.6 eV."], "members": [{"member": "R–PO(OH)₂ → RPO₃H* + H*", "note": "Protons moved as it relaxed. In each cell the molecules have given 4 to the face, where by the equation they give 2. The values are of the relaxed structure. One of the face's Sr has moved by 1.2 Å under the layer, and the values include that change of the face.", "rev-vdW-DF2": 2.06, "r²SCAN+rVV10": 2.22, "optB88-vdW": 2.08, "BEEF-vdW": 2.17}, {"member": "R–SO₃H → RSO₃* + H*", "rev-vdW-DF2": 1.24, "r²SCAN+rVV10": 1.37, "optB88-vdW": 1.25, "BEEF-vdW": 1.31}], "agreement": {"margin": 0.3, "all methods": {"on_each_member's_sign": {"agree": 2, "disagree": 0}, "on_each_pair's_order": {"agree": 1, "disagree": 0}}, "r²SCAN+rVV10 against rev-vdW-DF2": {"on_each_member's_sign": {"agree": 2, "disagree": 0}, "on_each_pair's_order": {"agree": 1, "disagree": 0}, "mean_difference": 0.145, "mean_absolute_difference_as_percent_of_the_mean_size": 8.8, "mean_absolute_difference_in_changes_between_members_as_percent_of_their_mean_size": 3.7}, "optB88-vdW against rev-vdW-DF2": {"on_each_member's_sign": {"agree": 2, "disagree": 0}, "on_each_pair's_order": {"agree": 1, "disagree": 0}, "mean_difference": 0.015, "mean_absolute_difference_as_percent_of_the_mean_size": 0.9, "mean_absolute_difference_in_changes_between_members_as_percent_of_their_mean_size": 1.2}, "BEEF-vdW against rev-vdW-DF2": {"on_each_member's_sign": {"agree": 2, "disagree": 0}, "on_each_pair's_order": {"agree": 1, "disagree": 0}, "mean_difference": 0.09, "mean_absolute_difference_as_percent_of_the_mean_size": 5.5, "mean_absolute_difference_in_changes_between_members_as_percent_of_their_mean_size": 4.9}}}]}